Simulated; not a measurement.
{"material": "amorphous Si₆₉Al₂₄Sc₇ oxynitride with 33% N", "family": "silicate, aluminate and oxynitride glasses", "design": {"Al": 24, "Mg": 0, "Sr": 0, "La": 0, "Y": 0, "Sc": 7, "Ta": 0, "Ti": 0, "nitrogen": 33}, "nominal_atomic_percent": {"Si": 26.71, "Al": 9.29, "Sc": 2.71, "O": 41.07, "N": 20.23}, "method": "One small cell of this glass, which a learned potential quenched from the melt. r²SCAN in the DFT code relaxed the atoms without spin, in a cell whose volume the potential had set, and HSE06 was run on the result. A gap lies between a cell's highest filled and lowest empty levels at Γ, so tail and defect states count. The formation energy is from the elements' crystals and O₂ and N₂ molecules, with no correction. The quench is many orders of magnitude faster than any real melt's, and the glass has no hydrogen or pores, so a deposited film may be denser or lighter. This composition may crystallise, unmix or lose nitrogen when it is really melted.", "check_against_measurements": "None of these values has been checked against measurements.", "atoms_in_the_cell": {"Al": 7, "N": 17, "O": 34, "Sc": 2, "Si": 23}, "shows_crystalline_order": false, "formation_energy_ev_per_atom": -2.308, "r2scan_gap_ev": 3.355, "hse06_gap_ev": 4.574, "relaxation": {"converged": true, "steps": 7, "energy_change_ev": -0.141, "largest_force_left_ev_per_angstrom": 0.048}, "structure_from_the_learned_potential": {"cubic_cell_side_angstrom": 10.133, "positions_angstrom": {"Al": [[2.468, 1.629, 4.058], [4.187, 9.333, 0.169], [7.136, 9.958, 2.693], [7.77, 2.034, 8.396], [5.742, 7.155, 2.132], [4.145, 4.782, 1.421], [8.684, 7.637, 1.685]], "N": [[8.71, 3.378, 9.583], [2.008, 7.644, 2.482], [0.602, 0.022, 2.438], [4.429, 5.891, 2.936], [4.431, 1.06, 0.006], [0.876, 6.69, 7.249], [7.849, 9.18, 1.114], [3.821, 8.093, 4.62], [6.048, 8.219, 6.354], [8.289, 0.767, 3.965], [6.464, 6.156, 8.234], [3.408, 3.085, 8.474], [4.871, 0.754, 7.305], [3.073, 1.316, 2.337], [4.763, 8.352, 8.842], [1.189, 1.927, 0.209], [3.581, 6.019, 7.926]], "O": [[8.163, 1.592, 6.751], [4.702, 8.325, 1.438], [7.319, 6.431, 1.463], [9.382, 7.911, 3.267], [5.057, 5.722, 0.152], [9.246, 2.181, 1.895], [5.434, 0.075, 4.765], [6.184, 2.688, 8.754], [0.056, 7.53, 0.799], [9.133, 5.945, 9.036], [2.963, 0.445, 5.371], [1.997, 4.377, 6.451], [3.869, 2.481, 4.761], [8.495, 7.237, 6.779], [9.297, 8.602, 8.805], [8.939, 4.249, 7.133], [8.266, 3.366, 4.719], [9.911, 5.375, 5.092], [6.41, 8.281, 3.481], [5.891, 0.942, 2.294], [0.77, 2.038, 4.093], [6.145, 2.278, 5.269], [2.186, 7.309, 9.589], [4.974, 3.297, 1.897], [4.673, 4.323, 6.276], [2.615, 8.579, 7.101], [7.002, 9.829, 8.554], [1.029, 4.155, 8.849], [1.185, 8.799, 4.822], [7.141, 5.555, 5.55], [2.271, 9.462, 0.517], [2.637, 4.245, 0.772], [8.829, 0.946, 9.555], [2.18, 6.12, 4.65]], "Sc": [[7.158, 5.174, 9.914], [5.224, 4.038, 4.493]], "Si": [[9.757, 1.275, 3.206], [1.817, 0.724, 1.368], [1.193, 5.653, 5.831], [5.437, 8.609, 4.793], [8.567, 4.668, 5.594], [4.638, 1.676, 1.635], [5.635, 9.314, 7.726], [1.605, 7.88, 0.83], [4.723, 1.91, 8.672], [2.356, 7.195, 7.971], [9.598, 2.166, 0.327], [2.149, 3.291, 9.696], [9.534, 7.208, 7.991], [8.2, 9.512, 9.654], [7.762, 1.854, 5.201], [4.938, 6.623, 8.816], [2.639, 8.978, 5.524], [3.144, 6.89, 3.573], [4.74, 1.272, 5.617], [0.702, 8.587, 3.268], [6.938, 6.772, 6.735], [9.612, 4.417, 8.604], [3.427, 4.412, 7.286]]}}, "structure_relaxed_by_dft": {"cubic_cell_side_angstrom": 10.133, "positions_angstrom": {"Al": [[2.445, 1.608, 4.072], [4.179, 9.341, 0.169], [7.139, 9.973, 2.701], [7.765, 2.043, 8.385], [5.723, 7.161, 2.115], [4.16, 4.773, 1.424], [8.686, 7.642, 1.708]], "N": [[8.732, 3.376, 9.553], [1.981, 7.639, 2.492], [0.598, 0.015, 2.447], [4.428, 5.895, 2.917], [4.422, 1.077, 0.012], [0.88, 6.679, 7.261], [7.859, 9.182, 1.133], [3.825, 8.103, 4.601], [6.038, 8.205, 6.352], [8.283, 0.789, 3.965], [6.464, 6.167, 8.232], [3.423, 3.082, 8.43], [4.898, 0.745, 7.306], [3.078, 1.306, 2.356], [4.753, 8.343, 8.847], [1.191, 1.929, 0.22], [3.578, 5.999, 7.944]], "O": [[8.163, 1.614, 6.747], [4.687, 8.332, 1.438], [7.316, 6.435, 1.457], [9.37, 7.905, 3.296], [5.081, 5.719, 0.15], [9.227, 2.161, 1.883], [5.437, 0.063, 4.757], [6.177, 2.686, 8.755], [0.043, 7.541, 0.802], [9.119, 5.947, 9.036], [2.974, 0.428, 5.387], [1.985, 4.383, 6.435], [3.855, 2.463, 4.784], [8.506, 7.239, 6.777], [9.289, 8.601, 8.812], [9.009, 4.265, 7.114], [8.253, 3.388, 4.729], [9.921, 5.399, 5.048], [6.407, 8.265, 3.477], [5.89, 0.931, 2.281], [0.749, 2.042, 4.094], [6.13, 2.268, 5.285], [2.18, 7.298, 9.602], [4.991, 3.3, 1.942], [4.655, 4.412, 6.226], [2.64, 8.548, 7.092], [6.989, 9.794, 8.563], [1.05, 4.185, 8.881], [1.184, 8.79, 4.832], [7.159, 5.569, 5.56], [2.267, 9.465, 0.519], [2.696, 4.189, 0.743], [8.791, 0.956, 9.56], [2.199, 6.129, 4.653]], "Sc": [[7.153, 5.202, 9.902], [5.2, 4.004, 4.479]], "Si": [[9.749, 1.274, 3.203], [1.819, 0.717, 1.386], [1.189, 5.668, 5.816], [5.441, 8.596, 4.78], [8.586, 4.695, 5.597], [4.633, 1.68, 1.654], [5.634, 9.297, 7.726], [1.589, 7.898, 0.843], [4.722, 1.9, 8.67], [2.365, 7.188, 7.988], [9.599, 2.161, 0.32], [2.162, 3.266, 9.676], [9.538, 7.223, 7.993], [8.191, 9.515, 9.668], [7.755, 1.869, 5.203], [4.928, 6.618, 8.827], [2.64, 8.964, 5.522], [3.152, 6.902, 3.554], [4.729, 1.244, 5.612], [0.692, 8.58, 3.282], [6.953, 6.782, 6.731], [9.641, 4.43, 8.598], [3.414, 4.415, 7.261]]}}, "run_times": ["a learned potential's quench at 7 K/ps in LAMMPS, 4 melts to a run, 4 runs (398 to 403 atoms): 4,368 to 4,485 s each on 4 vCPUs (AMD EPYC).", "a learned potential's quench of 6 small cells in LAMMPS (80 atoms): 397 s on 4 vCPUs (AMD EPYC).", "r²SCAN relaxation, 6 runs (80 to 83 atoms): 21 to 39 s each on 16 vCPUs (AMD EPYC).", "r²SCAN single point, 6 runs (80 to 83 atoms): 6 to 11 s each on 16 vCPUs (AMD EPYC, Intel Xeon).", "HSE06 single point, 6 runs (80 to 83 atoms): 11 to 24 s each on 16 vCPUs (AMD EPYC)."]}